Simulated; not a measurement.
{"formula": "KRa2ReO6", "space_group": "P2_1/c", "property": "Bader charges", "method": {"name": "r²SCAN, with Bader's analysis of the density", "program": "our DFT code", "known_error": "In our tests on over 100 crystals, our DFT code's and VASP's mean charges of an element differed by 0.01 e in the median, and by about 0.3 e at most, in perchlorates, where our DFT code's match a calculation with all the electrons."}, "notes": ["A Bader charge is not an oxidation state: in a salt it's usually smaller, and in an alloy it also counts how the atoms share the space.", "Our own script averages the atoms' charges, and gives any maximum of the density on a bond between two like atoms of a non-metal or metalloid to those atoms.", "The values leave out spin–orbit coupling.", "The remaining notes are on the crystal's structure and ground state.", "Nearly all the compounds of Ra from which the hull is built are copies of like elements' compounds, so a missing competing phase is likelier than usual.", "The gap in r²SCAN is typically 20 to 30% too narrow, by our tests."], "structure": {"cell": {"a": 6.25, "b": 6.146, "c": 10.816, "beta": 126.23}, "sites": [["K", "2a", 0, 0, 0], ["Ra", "4e", 0.2462, 0.0199, 0.7508], ["Re", "2d", 0.5, 0, 0.5], ["O", "4e", 0.2367, 0.1941, 0.4648], ["O", "4e", 0.2751, 0.7358, 0.9606], ["O", "4e", 0.3584, 0.0128, 0.2911]], "relaxed_in": "r²SCAN", "starting_structure": "a guess, made by putting other elements into another crystal's structure, with its cell estimated from like compounds, by learned potentials and a fit to DFT's volumes"}, "values": {"mean_charges_e": {"K": 0.82, "Ra": 1.67, "Re": 3.11, "O": -1.21}, "mean_basin_volumes_Å3": {"K": 16.2, "Ra": 27.7, "Re": 8.5, "O": 14.6}}, "ground_state": {"method": "r²SCAN", "program": "our DFT code", "energy_above_hull_meV_per_atom": 0, "magnetic_order": "none"}, "run_times": {"this_property": ["Our DFT code, r²SCAN single point with Bader charges (20 atoms, 108 k-points): 9 s on 16 vCPUs (AMD EPYC)."]}}